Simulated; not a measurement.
{"material": "Fm-3m MgO(100) on F-43m ZnSe(110)", "family": "junctions of semiconductors and insulators", "design": {"substrate": "ZnSe", "film": "MgO", "fit": 1}, "method": "One abrupt interface between two stoichiometric slabs in vacuum, at 0 K, with the film strained to the substrate. Indices are on the axes of each space group's standard setting. Each crystal was relaxed beforehand in r²SCAN+rVV10 in VASP. The learned potential PET-MAD ranked its faces and endings, and with D3 chose the arrangement, and but for magnetic metals and some other magnets set the film's thinning and inner displacements and each slab's far face, which DFT holds as they are. r²SCAN+rVV10 in our DFT code (PAW, 480 eV, dipole correction) relaxed up to 6 Å on each side of the interface, and the same atoms of each slab alone, for up to three pairs of endings. The values are those of the pair with the highest work of separation less the cost of its two cuts, which is the potential's less what the bare slabs gain in DFT. Band edges are those of the unstrained bulk crystals in HSE06, plus any spin–orbit shift from r²SCAN in VASP, lined up by the atoms' potentials in each slab's middle, and followed to the interface along any field there.", "check_against_measurements": {"summary": "The valence offsets were compared with published measurements on 103 pairs, whatever face was measured, and the conduction offsets on 40, many of them derived from measured gaps. They were 0.91 and 0.93 eV off (root mean square). Half of the valence offsets were within 0.38 eV, but 19 missed by over 1 eV, and the worst by 3.9 eV. Sorted afterwards, those with a face that is said to be made neutral by a partly filled plane, or with a warning of a field, did no better than predicting no change, and those with a gap of over 6 eV were about 1.2 eV off. The work and the dipole are unchecked. About a fifth of the library was added after this comparison: most of its magnets, ordered alloys and semimetals, every crystal of over 24 atoms, and those with Pr, Nd or a noble gas.", "properties": {"valence offset": {"bar": "missed, with a mean error in a change of 0.92 eV, against a bar of 0.35 and 1.76 for predicting no change", "least_change_taken_as_resolved": "0.95 eV"}, "conduction offset": {"bar": "missed, with a mean error in a change of 0.70 eV, against a bar of 0.35 and 1.42 for predicting no change", "least_change_taken_as_resolved": "0.95 eV"}}}, "known_limit": "Our DFT code often warns that a k-mesh, which is shifted off Γ, lacks the crystal's symmetry. For 107 bulk crystals with that warning, the HSE06 gaps were within 0.1 eV of VASP's. Its effect on the slabs is untested.", "warnings": ["Nothing tests how far the two crystals would react in time, or whether this interface could be grown. Other faces, endings or oxygen contents can give very different values."], "substrate": {"formula": "ZnSe", "space_group": "F-43m", "lattice_lengths_A": [5.645, 5.645, 5.645], "face": "(110)", "cells_in_the_ending": 1, "outer_planes_before_relaxing": "ZnSe, ZnSe at 2.0 Å", "on_the_relaxed_bare_face": "each element's outermost atom lies at a depth of 0.0 Å for Se and 0.6 Å for Zn", "hse06_gap_eV": 2.34, "r2scan_rvv10_gap_without_spin_orbit_coupling_eV": 1.87, "spin_orbit_coupling_included": true, "bare_ionisation_energy_eV": 6.18, "bare_electron_affinity_eV": 3.84}, "film": {"formula": "MgO", "space_group": "Fm-3m", "lattice_lengths_A": [4.185, 4.185, 4.185], "face": "(100)", "cells_in_the_ending": 1, "outer_planes_before_relaxing": "MgO, MgO at 2.1 Å", "on_the_relaxed_bare_face": "each element's outermost atom lies at a depth of 0.0 Å for O and 0.0 Å for Mg", "note": "The lattice lengths are the unstrained crystal's, and the bare levels the strained film's.", "hse06_gap_eV": 6.69, "r2scan_rvv10_gap_without_spin_orbit_coupling_eV": 5.78, "spin_orbit_coupling_included": false, "bare_ionisation_energy_eV": 6.23, "bare_electron_affinity_eV": -0.46}, "fit": "8 cells of MgO(100) on 3 of ZnSe(110), with [011] along [001], in 67.6 Å² and 204 atoms; the film is strained by +1.2% and −4.6% in the plane and +1.1% along its normal", "values": {"valence_offset_eV": -0.1, "conduction_offset_eV": 4.25, "work_of_separation_J_per_m2": 0.28, "shortest_distance_across_A": 2.95, "interface_dipole_eV": -0.04, "alignment": "between types I and II, as the two valence edges are nearly level"}, "standard_errors": {}, "definitions": {"valence_offset_eV": "The film's valence edge less the substrate's.", "conduction_offset_eV": "The film's conduction edge less the substrate's.", "work_of_separation_J_per_m2": "The energy to part the interface into two relaxed slabs, with the film still strained.", "shortest_distance_across_A": "The shortest distance between an atom of the substrate and one of the film.", "interface_dipole_eV": "How far joining raises the film's levels against the substrate's, from where a common vacuum level puts them."}, "search": ["the learned potential PET-MAD, with D3's dispersion, relaxed 32 placings, and has a work of separation of 0.52 J/m² for this one", "ZnSe ends, before relaxing and in one cell of its face, in ZnSe, ZnSe at 2.0 Å", "MgO ends, before relaxing and in one cell of its face, in MgO, MgO at 2.1 Å"], "other_endings": [], "bonding": "shortest distance across 2.95 Å (Mg–Se, the film's atom first); contacts within 1.17 times their covalent radii and 0.7 Å of both atoms' shortest: Mg–Se 1.5 per nm² at 2.95 Å", "structure": {"cell_A": [[0.0, 5.645, 0.0], [-11.974, 0.0, 0.0], [0.0, 0.0, 51.2]], "symbols": "Zn Se Zn Se Zn Se Zn Se Zn Se Zn Se Zn Se Zn Se Zn Se Zn Se Zn Se Zn Se Zn Se Zn Se Zn Se Zn Se Zn Se Zn Se Zn Se Zn Se Zn Se Zn Se Zn Se Zn Se Zn Se Zn Se Zn Se Zn Se Zn Se Zn Se Mg O Mg O Mg O Mg O Mg O Mg O Mg O Mg O Mg O Mg O Mg O Mg O Mg O Mg O Mg O Mg O Mg O Mg O Mg O Mg O Mg O Mg O Mg O Mg O Mg O Mg O Mg O Mg O Mg O Mg O Mg O Mg O Mg O Mg O Mg O Mg O Mg O Mg O Mg O Mg O Mg O Mg O Mg O Mg O Mg O Mg O Mg O Mg O Mg O Mg O Mg O Mg O Mg O Mg O Mg O Mg O Mg O Mg O Mg O Mg O Mg O Mg O Mg O Mg O Mg O Mg O Mg O Mg O Mg O Mg O Mg O Mg O", "substrate_atoms": 60, "positions_from_the_learned_potential_A": [[-5.99, 3.24, 7.17], [-3.99, 4.36, 6.54], [-7.98, 5.63, 8.61], [-5.99, 1.41, 8.71], [-5.99, 2.83, 10.71], [-7.98, 4.25, 10.67], [-7.98, 0.0, 12.68], [-5.99, 1.41, 12.68], [-5.99, 2.82, 14.68], [-7.98, 4.23, 14.68], [-7.98, 0.0, 16.67], [-5.99, 1.41, 16.67], [-5.99, 2.82, 18.67], [-7.98, 4.23, 18.67], [-7.98, 0.01, 20.61], [-5.99, 1.42, 20.69], [-5.98, 2.83, 22.68], [-7.98, 4.22, 22.63], [-7.97, 0.37, 24.16], [-5.98, 1.52, 24.76], [-2.0, 3.24, 7.17], [-0.0, 4.36, 6.54], [-3.99, 5.63, 8.61], [-2.0, 1.41, 8.71], [-1.99, 2.83, 10.71], [-3.99, 4.25, 10.67], [-3.99, 0.0, 12.68], [-2.0, 1.41, 12.68], [-2.0, 2.82, 14.68], [-3.99, 4.23, 14.68], [-3.99, 0.0, 16.67], [-2.0, 1.41, 16.67], [-2.0, 2.82, 18.67], [-3.99, 4.23, 18.67], [-3.99, 0.02, 20.61], [-1.99, 1.42, 20.7], [-2.0, 2.82, 22.7], [-3.99, 4.22, 22.63], [-3.99, 0.37, 24.17], [-2.01, 1.53, 24.79], [-9.98, 3.24, 7.17], [-7.99, 4.36, 6.54], [-11.97, 5.63, 8.61], [-9.98, 1.41, 8.71], [-9.98, 2.83, 10.71], [-11.97, 4.25, 10.67], [0.0, 0.0, 12.68], [-9.98, 1.41, 12.68], [-9.98, 2.82, 14.68], [0.0, 4.23, 14.68], [0.0, 0.0, 16.67], [-9.98, 1.41, 16.67], [-9.98, 2.82, 18.67], [0.0, 4.23, 18.67], [-11.97, 0.0, 20.62], [-9.98, 1.42, 20.7], [-9.97, 2.82, 22.7], [-11.97, 4.23, 22.66], [-11.97, 0.4, 24.18], [-9.95, 1.53, 24.78], [-11.96, 4.3, 44.65], [-10.47, 0.07, 44.66], [-10.47, 0.07, 42.54], [-11.96, 4.3, 42.52], [-8.97, 1.48, 40.43], [-10.47, 0.07, 40.41], [-10.46, 0.07, 38.31], [-8.97, 4.3, 38.31], [-11.96, 4.3, 36.2], [-10.46, 0.07, 36.2], [-10.46, 0.07, 34.08], [-11.96, 1.48, 34.08], [-11.96, 4.3, 31.96], [-10.46, 0.07, 31.99], [-10.46, 0.07, 29.86], [-11.96, 4.31, 29.9], [-11.96, 4.29, 27.8], [-10.48, 0.06, 27.77], [-8.97, 4.3, 44.65], [-7.47, 0.07, 44.66], [-7.47, 0.07, 42.54], [-8.97, 4.3, 42.52], [-5.98, 1.48, 40.43], [-7.47, 0.07, 40.41], [-7.47, 0.07, 38.31], [-5.97, 4.3, 38.31], [-8.97, 4.3, 36.2], [-7.47, 0.07, 36.2], [-7.47, 0.07, 34.08], [-8.97, 1.48, 34.08], [-8.96, 4.3, 31.95], [-7.47, 0.07, 31.99], [-7.47, 0.08, 29.82], [-8.96, 4.31, 29.88], [-8.98, 4.3, 27.76], [-7.49, 0.06, 27.71], [-5.98, 4.3, 44.65], [-4.48, 0.07, 44.66], [-4.48, 0.07, 42.54], [-5.98, 4.3, 42.52], [-2.98, 1.48, 40.43], [-4.48, 0.07, 40.41], [-4.48, 0.07, 38.31], [-2.98, 4.3, 38.31], [-5.97, 4.3, 36.2], [-4.48, 0.07, 36.2], [-4.48, 0.07, 34.08], [-5.97, 1.48, 34.08], [-5.98, 4.3, 31.95], [-4.48, 0.07, 31.99], [-4.48, 0.08, 29.82], [-5.98, 4.31, 29.86], [-5.98, 4.3, 27.72], [-4.46, 0.06, 27.71], [-2.98, 4.3, 44.65], [-1.49, 0.07, 44.66], [-1.49, 0.07, 42.54], [-2.98, 4.3, 42.52], [-11.96, 1.48, 40.43], [-1.48, 0.07, 40.41], [-1.48, 0.07, 38.31], [-11.96, 4.3, 38.31], [-2.98, 4.3, 36.2], [-1.48, 0.07, 36.2], [-1.48, 0.07, 34.08], [-2.98, 1.48, 34.08], [-2.99, 4.3, 31.96], [-1.49, 0.07, 31.99], [-1.49, 0.07, 29.85], [-2.99, 4.31, 29.88], [-2.97, 4.3, 27.76], [-1.47, 0.06, 27.77], [-11.96, 1.48, 44.65], [-10.47, 2.89, 44.66], [-10.47, 2.89, 42.54], [-11.96, 1.48, 42.52], [-8.97, 4.3, 40.43], [-10.47, 2.89, 40.41], [-10.46, 2.89, 38.31], [-8.97, 1.48, 38.31], [-11.96, 1.48, 36.2], [-10.46, 2.89, 36.2], [-10.46, 2.89, 34.08], [-11.96, 4.3, 34.08], [-11.96, 1.48, 31.96], [-10.46, 2.89, 31.99], [-10.46, 2.89, 29.86], [-11.96, 1.48, 29.9], [-11.96, 1.48, 27.77], [-10.48, 2.9, 27.8], [-8.97, 1.48, 44.65], [-7.47, 2.89, 44.66], [-7.47, 2.89, 42.54], [-8.97, 1.48, 42.52], [-5.98, 4.3, 40.43], [-7.47, 2.89, 40.41], [-7.47, 2.89, 38.31], [-5.97, 1.48, 38.31], [-8.97, 1.48, 36.2], [-7.47, 2.89, 36.2], [-7.47, 2.89, 34.08], [-8.97, 4.3, 34.08], [-8.96, 1.48, 31.95], [-7.47, 2.89, 31.99], [-7.47, 2.88, 29.82], [-8.97, 1.48, 29.88], [-8.99, 1.49, 27.68], [-7.49, 2.9, 27.74], [-5.98, 1.48, 44.65], [-4.48, 2.89, 44.66], [-4.48, 2.89, 42.54], [-5.98, 1.48, 42.52], [-2.98, 4.3, 40.43], [-4.48, 2.89, 40.41], [-4.48, 2.89, 38.31], [-2.98, 1.48, 38.31], [-5.97, 1.48, 36.2], [-4.48, 2.89, 36.2], [-4.48, 2.89, 34.08], [-5.97, 4.3, 34.08], [-5.98, 1.48, 31.95], [-4.48, 2.89, 31.99], [-4.48, 2.88, 29.82], [-5.98, 1.48, 29.86], [-5.98, 1.49, 27.63], [-4.47, 2.9, 27.74], [-2.98, 1.48, 44.65], [-1.49, 2.89, 44.66], [-1.49, 2.89, 42.54], [-2.98, 1.48, 42.52], [-11.96, 4.3, 40.43], [-1.48, 2.89, 40.41], [-1.48, 2.89, 38.31], [-11.96, 1.48, 38.31], [-2.98, 1.48, 36.2], [-1.48, 2.89, 36.2], [-1.48, 2.89, 34.08], [-2.98, 4.3, 34.08], [-2.99, 1.48, 31.96], [-1.49, 2.89, 31.99], [-1.49, 2.89, 29.86], [-2.99, 1.48, 29.88], [-2.96, 1.49, 27.68], [-1.47, 2.9, 27.8]], "relaxed_positions_A": [[-5.99, 3.24, 7.17], [-3.99, 4.36, 6.54], [-7.98, 5.63, 8.61], [-5.99, 1.41, 8.71], [-5.99, 2.83, 10.71], [-7.98, 4.25, 10.67], [-7.98, 0.0, 12.68], [-5.99, 1.41, 12.68], [-5.99, 2.82, 14.68], [-7.98, 4.23, 14.68], [-7.98, 0.0, 16.67], [-5.99, 1.41, 16.67], [-5.99, 2.82, 18.67], [-7.98, 4.23, 18.67], [-7.98, 0.01, 20.64], [-5.99, 1.42, 20.67], [-5.98, 2.81, 22.7], [-7.98, 4.23, 22.64], [-7.97, 0.35, 24.25], [-5.98, 1.53, 24.76], [-2.0, 3.24, 7.17], [-0.0, 4.36, 6.54], [-3.99, 5.63, 8.61], [-2.0, 1.41, 8.71], [-1.99, 2.83, 10.71], [-3.99, 4.25, 10.67], [-3.99, 0.0, 12.68], [-2.0, 1.41, 12.68], [-2.0, 2.82, 14.68], [-3.99, 4.23, 14.68], [-3.99, 0.0, 16.67], [-2.0, 1.41, 16.67], [-2.0, 2.82, 18.67], [-3.99, 4.23, 18.67], [-3.99, 0.01, 20.64], [-1.99, 1.42, 20.67], [-2.01, 2.8, 22.72], [-3.99, 4.23, 22.64], [-4.0, 0.35, 24.26], [-2.0, 1.52, 24.76], [-9.98, 3.24, 7.17], [-7.99, 4.36, 6.54], [-11.97, 5.63, 8.61], [-9.98, 1.41, 8.71], [-9.98, 2.83, 10.71], [-11.97, 4.25, 10.67], [0.0, 0.0, 12.68], [-9.98, 1.41, 12.68], [-9.98, 2.82, 14.68], [0.0, 4.23, 14.68], [0.0, 0.0, 16.67], [-9.98, 1.41, 16.67], [-9.98, 2.82, 18.67], [0.0, 4.23, 18.67], [-11.97, 0.0, 20.64], [-9.98, 1.42, 20.67], [-9.96, 2.8, 22.72], [-11.97, 4.21, 22.64], [-11.97, 0.36, 24.21], [-9.97, 1.52, 24.76], [-11.97, 4.31, 44.69], [-10.47, 0.08, 44.7], [-10.47, 0.08, 42.58], [-11.97, 4.31, 42.57], [-8.97, 1.49, 40.47], [-10.47, 0.08, 40.45], [-10.47, 0.08, 38.36], [-8.97, 4.31, 38.36], [-11.96, 4.31, 36.24], [-10.47, 0.08, 36.24], [-10.47, 0.08, 34.13], [-11.96, 1.49, 34.13], [-11.96, 4.31, 32.01], [-10.46, 0.08, 32.01], [-10.46, 0.08, 29.89], [-11.96, 4.31, 29.91], [-11.96, 4.31, 27.82], [-10.48, 0.07, 27.76], [-8.97, 4.31, 44.69], [-7.47, 0.08, 44.7], [-7.48, 0.08, 42.58], [-8.97, 4.31, 42.57], [-5.98, 1.49, 40.47], [-7.47, 0.08, 40.45], [-7.47, 0.08, 38.36], [-5.98, 4.31, 38.36], [-8.97, 4.31, 36.24], [-7.47, 0.08, 36.24], [-7.47, 0.08, 34.13], [-8.97, 1.49, 34.13], [-8.97, 4.31, 32.0], [-7.47, 0.08, 32.0], [-7.47, 0.08, 29.87], [-8.96, 4.31, 29.89], [-8.98, 4.31, 27.79], [-7.49, 0.07, 27.69], [-5.98, 4.31, 44.69], [-4.48, 0.08, 44.7], [-4.48, 0.08, 42.58], [-5.98, 4.31, 42.57], [-2.98, 1.49, 40.47], [-4.48, 0.08, 40.45], [-4.48, 0.08, 38.36], [-2.98, 4.31, 38.36], [-5.98, 4.31, 36.24], [-4.48, 0.08, 36.24], [-4.48, 0.08, 34.13], [-5.98, 1.49, 34.13], [-5.98, 4.31, 32.0], [-4.48, 0.08, 32.0], [-4.48, 0.08, 29.87], [-5.98, 4.32, 29.87], [-5.98, 4.3, 27.76], [-4.47, 0.07, 27.68], [-2.99, 4.31, 44.69], [-1.49, 0.08, 44.7], [-1.49, 0.08, 42.58], [-2.98, 4.31, 42.57], [-11.96, 1.49, 40.47], [-1.49, 0.08, 40.45], [-1.49, 0.08, 38.36], [-11.96, 4.31, 38.36], [-2.98, 4.31, 36.24], [-1.49, 0.08, 36.24], [-1.49, 0.08, 34.13], [-2.98, 1.49, 34.13], [-2.99, 4.31, 32.0], [-1.49, 0.08, 32.01], [-1.49, 0.08, 29.89], [-2.99, 4.31, 29.89], [-2.97, 4.31, 27.79], [-1.47, 0.07, 27.76], [-11.97, 1.49, 44.69], [-10.47, 2.9, 44.7], [-10.47, 2.9, 42.58], [-11.97, 1.49, 42.57], [-8.97, 4.31, 40.47], [-10.47, 2.9, 40.45], [-10.47, 2.9, 38.36], [-8.97, 1.49, 38.36], [-11.96, 1.49, 36.24], [-10.47, 2.9, 36.24], [-10.47, 2.9, 34.13], [-11.96, 4.31, 34.13], [-11.96, 1.49, 32.01], [-10.46, 2.9, 32.01], [-10.46, 2.9, 29.89], [-11.96, 1.49, 29.9], [-11.96, 1.49, 27.8], [-10.48, 2.91, 27.79], [-8.97, 1.49, 44.69], [-7.47, 2.9, 44.7], [-7.48, 2.9, 42.58], [-8.97, 1.49, 42.57], [-5.98, 4.31, 40.47], [-7.47, 2.9, 40.45], [-7.47, 2.9, 38.36], [-5.98, 1.49, 38.36], [-8.97, 1.49, 36.24], [-7.47, 2.9, 36.24], [-7.47, 2.9, 34.13], [-8.97, 4.31, 34.13], [-8.97, 1.49, 32.0], [-7.47, 2.9, 32.0], [-7.47, 2.9, 29.87], [-8.97, 1.48, 29.88], [-8.99, 1.5, 27.75], [-7.48, 2.9, 27.74], [-5.98, 1.49, 44.69], [-4.48, 2.9, 44.7], [-4.48, 2.9, 42.58], [-5.98, 1.49, 42.57], [-2.98, 4.31, 40.47], [-4.48, 2.9, 40.45], [-4.48, 2.9, 38.36], [-2.98, 1.49, 38.36], [-5.98, 1.49, 36.24], [-4.48, 2.9, 36.24], [-4.48, 2.9, 34.13], [-5.98, 4.31, 34.13], [-5.98, 1.49, 32.0], [-4.48, 2.9, 32.0], [-4.48, 2.9, 29.87], [-5.98, 1.48, 29.86], [-5.98, 1.5, 27.71], [-4.47, 2.9, 27.74], [-2.99, 1.49, 44.69], [-1.49, 2.9, 44.7], [-1.49, 2.9, 42.58], [-2.98, 1.49, 42.57], [-11.96, 4.31, 40.47], [-1.49, 2.9, 40.45], [-1.49, 2.9, 38.36], [-11.96, 1.49, 38.36], [-2.98, 1.49, 36.24], [-1.49, 2.9, 36.24], [-1.49, 2.9, 34.13], [-2.98, 4.31, 34.13], [-2.99, 1.49, 32.0], [-1.49, 2.9, 32.01], [-1.49, 2.9, 29.89], [-2.99, 1.48, 29.88], [-2.97, 1.5, 27.75], [-1.47, 2.91, 27.79]], "largest_force_eV_per_A": 0.06}, "run_times": ["structure search with the learned potential PET-MAD and D3 (204 atoms): 314 s on 16 vCPUs (AMD EPYC).", "r²SCAN+rVV10 potentials and edges of a bulk crystal in our DFT code, 2 runs (2 atoms): 5 to 6 s each on 16 vCPUs (Intel Xeon).", "HSE06 band edges of a bulk crystal in our DFT code, 2 runs (2 atoms): 4 to 6 s each on 16 vCPUs (AMD EPYC).", "r²SCAN+rVV10 relaxation of a slab in our DFT code, 3 runs (60 to 204 atoms): 54 to 1,729 s each on 16 vCPUs (AMD EPYC).", "r²SCAN+rVV10 single point of a slab in our DFT code, 3 runs (60 to 204 atoms): 31 to 1,087 s each on 16 vCPUs (AMD EPYC, Intel Xeon)."]}